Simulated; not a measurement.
{"property": "segregation of a dopant, solute or vacancy to a planar fault", "host": "GaN", "host_structure": "wurtzite", "fault": "I1 stacking fault on (0 0 0 1)", "guest": "Sb on a site of Ga, neutral", "series": ["Guests on sites of Ga at the I1 stacking fault on (0 0 0 1) in wurtzite GaN"], "definition": "A segregation energy is that of the cell with the guest at a site, less that with it at the reference, 11.3 Å from the fault's middle. A negative one means that the fault binds the guest. The record is for this charge alone, which needn't be the stable one.", "method": "r²SCAN, with plane waves and PAW, in a fixed periodic cell of 216 sites, in which the faults lie 23 Å apart and the guest 11.0 Å from its images. The learned potential PET-MAD, which knows no charge, relaxed 24 starts, with the guest or its neighbours pushed off each site. r²SCAN relaxed every atom, from each ideal site, and from six pushes of the guest or a neighbour, shaken and without symmetry. The plane waves faded out smoothly about a cutoff of 510 eV, with Gaussian smearing of 0.01 eV, and energies are taken to zero width. The k-mesh was 2×2×1, shifted off Γ. The DFT code's search for lower electronic states ran on each final structure, and included magnetic ones. HSE06 and PBEsol repeated the main sites as single points on r²SCAN's structures, at 480 and 480 eV. The structures were scaled by 1.000 for PBEsol, which brings the pure host to that functional's own volume. There is no spin–orbit coupling, and no vibration or temperature. Neighbours are listed out to 2.37 Å, or to 1.22 times the nearest one's distance if that is more.", "known_errors": "No segregation energy has been checked against a measurement. Wider or longer cells moved ten guests' energies by 0.003 eV (3%) on average, and at most by 0.019. A search with about three times the starts, and harder shakes, changed one of 32 cases drawn at random by over 0.01 eV: an interstitial H, by 0.08. None of those guests had a lone pair.", "doubts": ["Some of these results are doubtful; see the notes after them."], "segregation_energy_on_the_site_nearest_the_fault's_middle_eV": {"r2SCAN": -0.076, "HSE06": -0.144, "PBEsol": -0.003}, "agreement": "A method is within 0.01 of zero, so the sign is unsure. They span 0.141, or 190% of their mean size.", "sites": [{"height_ang": -0.98, "segregation_energy_eV": {"r2SCAN": -0.076, "HSE06": -0.144, "PBEsol": -0.003}, "r2SCAN": {"without_the_guest": {"stacking": "cubic", "neighbours_ang": "3 N at 1.946, 1 N at 1.955", "bader_charge_e": 1.66}, "neighbours_ang": "3 N at 2.101", "move_off_the_site_ang": 0.11, "bader_charge_e": 1.55, "gap_on_a_mesh_that_misses_the_band_edges_eV": 1.59}}, {"height_ang": 1.62, "segregation_energy_eV": {"r2SCAN": -0.002, "HSE06": -0.06, "PBEsol": 0.072}, "r2SCAN": {"without_the_guest": {"stacking": "hexagonal", "neighbours_ang": "3 N at 1.947, 1 N at 1.953", "bader_charge_e": 1.66}, "neighbours_ang": "3 N at 2.104", "move_off_the_site_ang": 0.1, "bader_charge_e": 1.54, "gap_on_a_mesh_that_misses_the_band_edges_eV": 1.57}}, {"height_ang": -3.57, "segregation_energy_eV": {"r2SCAN": 0.01}, "r2SCAN": {"without_the_guest": {"stacking": "hexagonal", "neighbours_ang": "3 N at 1.946, 1 N at 1.953", "bader_charge_e": 1.67}, "neighbours_ang": "1 N at 2.130, 2 N at 2.200, 1 N at 2.211", "move_off_the_site_ang": 0.23, "bader_charge_e": 1.59, "gap_on_a_mesh_that_misses_the_band_edges_eV": 0.94}}, {"height_ang": 4.21, "segregation_energy_eV": {"r2SCAN": -0.004}, "r2SCAN": {"without_the_guest": {"stacking": "hexagonal", "neighbours_ang": "3 N at 1.946, 1 N at 1.953", "bader_charge_e": 1.67}, "neighbours_ang": "1 N at 2.131, 2 N at 2.196, 1 N at 2.241", "move_off_the_site_ang": 0.21, "bader_charge_e": 1.59, "gap_on_a_mesh_that_misses_the_band_edges_eV": 1.06}}, {"height_ang": 9.39, "segregation_energy_eV": {"r2SCAN": 0.0}, "r2SCAN": {"without_the_guest": {"stacking": "hexagonal", "neighbours_ang": "3 N at 1.946, 1 N at 1.953", "bader_charge_e": 1.67}, "neighbours_ang": "1 N at 2.131, 2 N at 2.196, 1 N at 2.241", "move_off_the_site_ang": 0.21, "bader_charge_e": 1.59, "gap_on_a_mesh_that_misses_the_band_edges_eV": 1.01}}, {"height_ang": -11.35, "role": "the reference", "stands_at_eV": 0.0, "r2SCAN": {"without_the_guest": {"stacking": "hexagonal", "neighbours_ang": "3 N at 1.946, 1 N at 1.953", "bader_charge_e": 1.67}, "neighbours_ang": "1 N at 2.131, 2 N at 2.195, 1 N at 2.241", "move_off_the_site_ang": 0.21, "bader_charge_e": 1.59, "gap_on_a_mesh_that_misses_the_band_edges_eV": 0.98}}], "change_in_the_fault's_energy_for_each_percent_of_those_sites_mJ_per_m2": {"about": "It's an estimate for dilute guests spread at random, with no segregation. One part sums the energies on the 4 atomic planes of Ga nearest the fault, and is uncertain by about 0.4, from the reference alone. The other is from the fault's own stress, as each per cent changes the lattice by +0.171%, taken as alike along all axes.", "r2SCAN": -1.0, "its_parts": {"from_the_sites": -1.3, "from_the_lattice": 0.3}}, "relaxation_volume_at_the_reference_from_the_cell's_pressure_r2SCAN_ang3": 11.7, "clean_fault_r2SCAN": {"energy_mJ_per_m2": 25.0, "expansion_along_the_normal_ang": 0.005, "volume_for_each_site_ang3": 11.38}, "perfect_crystal_r2SCAN": {"space_group": "P6_3mc (186)", "unstrained_cell_to_which_the_indices_refer": {"a_ang": 3.184, "b_ang": 3.184, "c_ang": 5.184, "alpha": 90.0, "beta": 90.0, "gamma": 120.0}, "bulk_modulus_at_fixed_shape_and_sites_GPa": 197, "unstrained_gap_eV": 2.37}, "structures_r2SCAN": {"about": "The atoms are those nearest the guest, in Å from it, with z along the fault's normal.", "cell_ang": [[9.551, -5.514, 0.0], [0.0, 11.029, 0.0], [-1.592, 0.919, 23.334]], "at_a_height_of_-0.98_ang": ["Sb 0.000 0.000 0.000", "N 1.665 -0.961 -0.849", "N 0.000 1.922 -0.849", "N -1.665 -0.961 -0.849", "N 0.000 0.000 2.649", "Ga 1.614 2.781 -0.102", "Ga 3.215 0.007 -0.102", "Ga -1.602 -2.788 -0.102", "Ga 1.602 -2.788 -0.102", "Ga -3.215 0.007 -0.102", "Ga -1.613 2.781 -0.102", "Ga 0.000 -1.889 2.616", "Ga 1.636 0.944 2.616", "Ga -1.635 0.944 2.616", "Ga 1.612 -0.931 -2.788", "Ga -1.612 -0.931 -2.788", "Ga 0.000 1.861 -2.788", "N 0.000 0.000 -3.364"], "at_the_reference": ["Sb 0.000 0.000 0.000", "N 1.741 -1.005 -0.707", "N -1.628 -1.194 -0.861", "N 0.220 2.007 -0.861", "N 0.240 -0.138 2.223", "Ga -3.049 -0.117 -0.080", "Ga -1.423 2.699 -0.080", "Ga -1.424 -1.045 2.604", "Ga 0.193 1.756 2.604", "Ga 1.801 2.735 -0.074", "Ga -1.469 -2.927 -0.074", "Ga 0.171 1.805 -2.758", "Ga -1.478 -1.051 -2.758", "N 0.141 -0.081 -3.302", "Ga 1.739 -1.004 -2.685", "Ga 3.355 -0.085 -0.049", "Ga 1.751 -2.863 -0.048", "Ga 1.836 -1.060 2.631", "N -2.991 -0.118 1.885", "N -1.393 2.649 1.885", "N -3.007 1.736 -0.716"]}, "notes_on_the_results": {"doubts": ["The lowest form found isn't the same at every site, so a lower one may have been missed at some."]}, "run_times": ["r²SCAN relaxation of the perfect crystal, in the DFT code (4 atoms): 12 s on 8 vCPUs (AMD EPYC).", "r²SCAN relaxation of a fault, with single points of it and of the perfect crystal, in the DFT code (18 atoms): 34 s on 16 vCPUs (AMD EPYC).", "a search of a guest's sites and forms on the learned potential PET-MAD (216 atoms): 92 s on 16 vCPUs (Intel Xeon).", "r²SCAN runs of the wide cell without a guest, in the DFT code, 2 runs (216 atoms): 68 to 105 s each on 16 vCPUs (AMD EPYC, Intel Xeon).", "r²SCAN relaxation and single point of a guest at one site, in the DFT code, 42 runs (216 atoms): 419 to 2,126 s each on 16 vCPUs (AMD EPYC, Intel Xeon).", "HSE06 single points on r²SCAN's structures, in the DFT code (216 atoms): 3,208 s on 32 vCPUs (AMD EPYC 9755).", "PBEsol search for the perfect crystal's volume, in the DFT code (4 atoms): 4 s on 8 vCPUs (AMD EPYC).", "PBEsol single points on r²SCAN's structures, in the DFT code, 3 runs (216 atoms): 184 to 509 s each on 16 vCPUs (AMD EPYC 9755, Intel Xeon 6975P-C)."]}